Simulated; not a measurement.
{"formula": "LaPdPtIn2", "space_group": "P4/nmm", "property": "orbital make-up of the electronic states", "method": {"name": "r²SCAN, with Löwdin's projections of the states", "program": "our DFT code", "known_error": "In our tests on 61 crystals, our DFT code and VASP agreed within 0.05 eV on a centre and 1 point on a share nine times in ten, but another choice of orbitals often changes a share by 10 to 60% of itself, and typically moves a centre by 0.1 eV, or by 0.3 for an early metal's d and 0.7 for a metal's p."}, "notes": ["Our DFT code projects the states on free atoms' orbitals, made orthogonal by Löwdin's method, and our own script averages over energy, so counts and shares are approximate.", "A shell's centre is the mean energy of the middle 80% of its filled states, over all its element's atoms, and its marks are the means around their 10% and 90% points. Its count includes its share of the bonds, so a formally empty shell has one too.", "Energies are from the Fermi level, and states are counted down to −12 eV, or −17 for La 5d, In 5s and In 5p. A shell may have gaps between its marks, so its centre is a mean and needn't be a level. Weight in a distant band can pull a mark far out, and the centre too.", "Densities of states are of both spins, and are converged to about 5%, except beside narrow peaks and in dips. Those at the Fermi level are averaged over about 0.1 eV, so beside a steep edge they take in its tail.", "The rest of the states lies in shells that aren't named, such as most elements' outer s, or in no orbital, as between the atoms. Most metals' empty p shells aren't projected on, so their neighbours' counts and shares take in part of that weight.", "The d shell of La is wide enough to take in part of the neighbours' states, so its weight in the filled states and at the Fermi level can be too high.", "The f shell of La is empty in the free atom, so its count is mixed in from other states, and its weight in the filled states and at the Fermi level depends much on the projection.", "These states are calculated without spin–orbit coupling, which would split In 5p and Pt 5d."], "structure": {"origin_choice": 2, "cell": {"a": 4.598, "c": 10.809}, "sites": [["La", "2c", 0.25, 0.25, 0.249], ["Pd", "2a", 0.75, 0.25, 0], ["Pt", "2c", 0.25, 0.25, 0.6365], ["In", "2b", 0.75, 0.25, 0.5], ["In", "2c", 0.25, 0.25, 0.8786]], "relaxed_in": "r²SCAN", "starting_structure": "a guess, made by putting other elements into a known structure and scaling its cell"}, "values": {"filled_shells": {"La 5d": {"electrons_per_atom": 1.9, "centre_eV": -2.29, "lower_mark_eV": -6.1, "upper_mark_eV": -0.2}, "La 4f": {"electrons_per_atom": 0.2, "centre_eV": -1.62, "lower_mark_eV": -4.1, "upper_mark_eV": -0.1}, "Pd 4d": {"electrons_per_atom": 9.3, "centre_eV": -3.01, "lower_mark_eV": -4.1, "upper_mark_eV": -2.0}, "Pt 5d": {"electrons_per_atom": 9.0, "centre_eV": -3.2, "lower_mark_eV": -4.4, "upper_mark_eV": -2.1}, "In 5s": {"electrons_per_atom": 1.2, "centre_eV": -5.87, "lower_mark_eV": -7.9, "upper_mark_eV": -1.5}, "In 5p": {"electrons_per_atom": 2.1, "centre_eV": -2.7, "lower_mark_eV": -5.8, "upper_mark_eV": -0.3}}, "states_at_the_fermi_level_per_eV_per_atom": 0.64, "mean_states_per_eV_per_atom_in_ranges_from_the_fermi_level": {"−1.5 to 0 eV": 0.5, "−0.3 to 0 eV": 0.72, "0 to 0.3 eV": 0.62, "0 to 1.5 eV": 0.55}, "shares_at_the_fermi_level_percent": {"In 5p": 39, "La 5d": 29, "Pd 4d": 8, "Pt 5d": 8, "In 5s": 4, "La 4f": 3, "the rest": 8}, "states_at_the_fermi_level_per_eV_per_atom_of_its_element": {"La 5d": 0.94, "La 4f": 0.11, "Pd 4d": 0.26, "Pt 5d": 0.25, "In 5s": 0.067, "In 5p": 0.63}}, "ground_state": {"method": "r²SCAN", "program": "our DFT code", "energy_above_hull_meV_per_atom": 56, "magnetic_order": "none"}, "notes_on_the_results": {"notes": ["Within 1.5 eV of the Fermi level the density of states, per eV and atom and averaged over about 0.1 eV, is highest (0.74) at −0.15 eV. Within 1.5 eV of the Fermi level it is lowest (0.28) at −1.30 eV."]}, "run_times": {"this_property": ["Our DFT code, r²SCAN single point with density of states (10 atoms, 256 k-points, 1,176-point k-mesh for the density of states): 32 s on 16 vCPUs (Intel Xeon)."]}}